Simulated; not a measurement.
{"series": "Selective deposition: MoCl₅ [molybdenum pentachloride] on a layer of PhCOOH [benzoic acid] on each surface", "what_changes": "the surface", "about": "These values are gathered from the members' own records, and the series may have further members that aren't given here. A pair of members is compared in the methods that have both. The methods disagree on it if two put it in opposite orders, each by more than any stated margin, and it's otherwise too close to tell if one is within that margin. Signs are counted likewise. A percentage is null where the mean size is within the margin. Agreement between methods doesn't show that they're right.", "quantities": [{"quantity": "the whole precursor's adsorption energy on the full layer, in eV", "methods_and_checks": ["Plane-wave PAW DFT on slabs in the DFT code. Learned potentials proposed the structures, r²SCAN+rVV10 converged them, and any other method is a single point on those. Energies have no zero-point terms. Each member has the fastest of its searched reactions, by transition-state theory at 250 °C and 10 Pa, so the sort can change along the series. A product can fall back until its by-product leaves, or until a further step uses it up, which is assumed to take a second. An H atom that splits off an arriving molecule on a metal is assumed not to return. The layer is one packing in a small periodic cell, on an ideal slab, and a missing molecule repeats in every cell. A real layer has a range of gaps, and boundaries and dirt, and can spread aside to make room. A co-reactant can also change it, as by hydrolysing a silane's remaining ligands. So these numbers don't say whether a real film grows. No barrier in a layer has been checked against a measurement. Forty cases on layers were searched again, from another seed and with twice the effort. In r²SCAN+rVV10, 76 bound states moved by 0.06 eV on average (5% of the binding), and three were lower by 0.2 to 0.9 eV. 126 reactions' tops moved by 0.15 eV (13% of their mean distance from the gas's level): 12 were lower by 0.2 to 1.3 eV, and 14 higher by 0.2 to 1.0. So the fastest rate at 250 °C moved over a hundredfold on 17 of 75 faces. Both searches share their potentials and their rules for sites, and can miss the same path. These are calculated steps on ideal slabs, and no forecast of whether or where a film grows, even where the methods agree. A rule that we built on such steps called 22 of 50 published cases of selective deposition rightly (44%), where always saying “no selectivity” gets 25."], "members": [{"member": "amorphous SiO₂ with 4.1 OH per nm²", "r²SCAN+rVV10": -0.72, "rev-vdW-DF2": -0.64, "optB88-vdW": -0.88, "HSE06-D3(BJ)": -0.84}, {"member": "amorphous Si₃N₄ with 4.3 NH₂ and 4.3 NH per nm²", "r²SCAN+rVV10": -0.66, "rev-vdW-DF2": -0.59, "optB88-vdW": -0.83, "HSE06-D3(BJ)": -0.56}, {"member": "bare Mo(110)", "r²SCAN+rVV10": -2.46, "rev-vdW-DF2": -1.95, "optB88-vdW": -2.14}, {"member": "bare W(110)", "r²SCAN+rVV10": -1.92, "rev-vdW-DF2": -1.42, "optB88-vdW": -1.63}]}, {"quantity": "the energy of the fastest reaction's top on the full layer, from the reactants, in eV", "methods_and_checks": ["Plane-wave PAW DFT on slabs in the DFT code. Learned potentials proposed the structures, r²SCAN+rVV10 converged them, and any other method is a single point on those. Energies have no zero-point terms. Each member has the fastest of its searched reactions, by transition-state theory at 250 °C and 10 Pa, so the sort can change along the series. A product can fall back until its by-product leaves, or until a further step uses it up, which is assumed to take a second. An H atom that splits off an arriving molecule on a metal is assumed not to return. The layer is one packing in a small periodic cell, on an ideal slab, and a missing molecule repeats in every cell. A real layer has a range of gaps, and boundaries and dirt, and can spread aside to make room. A co-reactant can also change it, as by hydrolysing a silane's remaining ligands. So these numbers don't say whether a real film grows. No barrier in a layer has been checked against a measurement. Forty cases on layers were searched again, from another seed and with twice the effort. In r²SCAN+rVV10, 76 bound states moved by 0.06 eV on average (5% of the binding), and three were lower by 0.2 to 0.9 eV. 126 reactions' tops moved by 0.15 eV (13% of their mean distance from the gas's level): 12 were lower by 0.2 to 1.3 eV, and 14 higher by 0.2 to 1.0. So the fastest rate at 250 °C moved over a hundredfold on 17 of 75 faces. Both searches share their potentials and their rules for sites, and can miss the same path. These are calculated steps on ideal slabs, and no forecast of whether or where a film grows, even where the methods agree. A rule that we built on such steps called 22 of 50 published cases of selective deposition rightly (44%), where always saying “no selectivity” gets 25."], "members": [{"member": "amorphous SiO₂ with 4.1 OH per nm²", "note": "[C₇H₅O₂]* + MoCl₅ → Cl* + [C₇H₅O₂]MoCl₄, where the inhibitor's group is in square brackets.", "r²SCAN+rVV10": 1.46, "rev-vdW-DF2": 1.55, "optB88-vdW": 1.23, "HSE06-D3(BJ)": 1.47}, {"member": "amorphous Si₃N₄ with 4.3 NH₂ and 4.3 NH per nm²", "note": "N–H* + MoCl₅ → N–MoCl₄* + HCl.", "r²SCAN+rVV10": 1.76, "rev-vdW-DF2": 2.03, "optB88-vdW": 1.79, "HSE06-D3(BJ)": 1.57}, {"member": "bare Mo(110)", "note": "[C₇H₅O₂]* + MoCl₅ → Cl* + [C₇H₅O₂]MoCl₄*, where the inhibitor's group is in square brackets. Its top is a constrained structure, and no saddle.", "rev-vdW-DF2": -1.5, "optB88-vdW": -1.71}, {"member": "bare W(110)", "note": "MoCl₅ → MoCl₄* + Cl*. It's taken to have no barrier, which DFT didn't test. Somewhere on its path inhibitors have moved across the face, with no barrier calculated for that."}]}, {"quantity": "the whole precursor's adsorption energy on the layer with one molecule missing, in eV", "methods_and_checks": ["Plane-wave PAW DFT on slabs in the DFT code. Learned potentials proposed the structures, r²SCAN+rVV10 converged them, and any other method is a single point on those. Energies have no zero-point terms. Each member has the fastest of its searched reactions, by transition-state theory at 250 °C and 10 Pa, so the sort can change along the series. A product can fall back until its by-product leaves, or until a further step uses it up, which is assumed to take a second. An H atom that splits off an arriving molecule on a metal is assumed not to return. The layer is one packing in a small periodic cell, on an ideal slab, and a missing molecule repeats in every cell. A real layer has a range of gaps, and boundaries and dirt, and can spread aside to make room. A co-reactant can also change it, as by hydrolysing a silane's remaining ligands. So these numbers don't say whether a real film grows. No barrier in a layer has been checked against a measurement. Forty cases on layers were searched again, from another seed and with twice the effort. In r²SCAN+rVV10, 76 bound states moved by 0.06 eV on average (5% of the binding), and three were lower by 0.2 to 0.9 eV. 126 reactions' tops moved by 0.15 eV (13% of their mean distance from the gas's level): 12 were lower by 0.2 to 1.3 eV, and 14 higher by 0.2 to 1.0. So the fastest rate at 250 °C moved over a hundredfold on 17 of 75 faces. Both searches share their potentials and their rules for sites, and can miss the same path. These are calculated steps on ideal slabs, and no forecast of whether or where a film grows, even where the methods agree. A rule that we built on such steps called 22 of 50 published cases of selective deposition rightly (44%), where always saying “no selectivity” gets 25."], "members": [{"member": "amorphous SiO₂ with 4.1 OH per nm²", "r²SCAN+rVV10": -1.31, "rev-vdW-DF2": -1.17, "optB88-vdW": -1.49, "HSE06-D3(BJ)": -1.42}, {"member": "amorphous Si₃N₄ with 4.3 NH₂ and 4.3 NH per nm²", "r²SCAN+rVV10": -0.68, "rev-vdW-DF2": -0.62, "optB88-vdW": -0.85, "HSE06-D3(BJ)": -0.66}, {"member": "bare Mo(110)", "r²SCAN+rVV10": -6.78, "rev-vdW-DF2": -6.2, "optB88-vdW": -6.1}, {"member": "bare W(110)", "r²SCAN+rVV10": -6.87, "rev-vdW-DF2": -6.26, "optB88-vdW": -6.23}]}, {"quantity": "the energy of the fastest reaction's top on the layer with one molecule missing, from the reactants, in eV", "methods_and_checks": ["Plane-wave PAW DFT on slabs in the DFT code. Learned potentials proposed the structures, r²SCAN+rVV10 converged them, and any other method is a single point on those. Energies have no zero-point terms. Each member has the fastest of its searched reactions, by transition-state theory at 250 °C and 10 Pa, so the sort can change along the series. A product can fall back until its by-product leaves, or until a further step uses it up, which is assumed to take a second. An H atom that splits off an arriving molecule on a metal is assumed not to return. The layer is one packing in a small periodic cell, on an ideal slab, and a missing molecule repeats in every cell. A real layer has a range of gaps, and boundaries and dirt, and can spread aside to make room. A co-reactant can also change it, as by hydrolysing a silane's remaining ligands. So these numbers don't say whether a real film grows. No barrier in a layer has been checked against a measurement. Forty cases on layers were searched again, from another seed and with twice the effort. In r²SCAN+rVV10, 76 bound states moved by 0.06 eV on average (5% of the binding), and three were lower by 0.2 to 0.9 eV. 126 reactions' tops moved by 0.15 eV (13% of their mean distance from the gas's level): 12 were lower by 0.2 to 1.3 eV, and 14 higher by 0.2 to 1.0. So the fastest rate at 250 °C moved over a hundredfold on 17 of 75 faces. Both searches share their potentials and their rules for sites, and can miss the same path. These are calculated steps on ideal slabs, and no forecast of whether or where a film grows, even where the methods agree. A rule that we built on such steps called 22 of 50 published cases of selective deposition rightly (44%), where always saying “no selectivity” gets 25."], "members": [{"member": "amorphous SiO₂ with 4.1 OH per nm²", "note": "O–H* + MoCl₅ → O–MoCl₄* + HCl.", "r²SCAN+rVV10": 0.35, "rev-vdW-DF2": 0.5, "optB88-vdW": 0.27, "HSE06-D3(BJ)": 0.36}, {"member": "amorphous Si₃N₄ with 4.3 NH₂ and 4.3 NH per nm²", "note": "N–H* + MoCl₅ → N–MoCl₄* + HCl.", "r²SCAN+rVV10": 1.32, "rev-vdW-DF2": 1.46, "optB88-vdW": 1.21, "HSE06-D3(BJ)": 1.2}, {"member": "bare Mo(110)", "note": "MoCl₅ → its products* (Mo–Cl parted). It's taken to have no barrier, which DFT didn't test."}, {"member": "bare W(110)", "note": "MoCl₅ → its products* (Mo–Cl parted). It's taken to have no barrier, which DFT didn't test."}]}]}